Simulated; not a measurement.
{"series": "On oxides, a metal atom takes 3 Cl and then 2 NH₃", "what_changes": "the surface", "about": "These values are gathered from the members' own records, and the series may have further members that aren't given here. A pair of members is compared in the methods that have both. The methods disagree on it if two put it in opposite orders, each by more than any stated margin, and it's otherwise too close to tell if one is within that margin. Signs are counted likewise. A percentage is null where the mean size is within the margin. Agreement between methods doesn't show that they're right.", "quantities": [{"quantity": "the energy to take up the last ligand, in eV", "methods_and_checks": ["A model of a step in thermal atomic layer etching. Materials and reagents are varied systematically, so this pair needn't be a known or workable etch. Each value is the energy of its equation's right side less the left, so a large positive one is a very unfavourable step. What isn't in square brackets is a gas. Each gas is the one written molecule, though some would condense or form dimers, as those of Al and Ga do strongly. Plane-wave PAW DFT, with no zero-point terms. Learned potentials proposed the structures, r²SCAN+rVV10 converged them, and any other method is a single point on those. RPBE has no dispersion term, so can put a state that dispersion binds, as it does a large adsorbed molecule, far too high. This sort of step hasn't been checked against measurements on surfaces. With two or more ligands on the atom, one search alone can miss a far lower form. "], "members": [{"member": "bare amorphous Al₂O₃", "note": "[Al with 3 Cl and 1 NH₃, 3 H] + NH₃ → [Al with 3 Cl and 2 NH₃, 3 H]. With 3 Cl and 1 NH₃, 1 proton lies under the surface, and no way there was calculated. So that state's energy isn't that of binding on top. With 3 Cl and 1 NH₃, 1 of the surface's own O has changed site. That state's energy includes this, on which the methods can differ much. With 3 Cl and 1 NH₃, the Al atom has moved 2.4 Å from its site, and is already partly removed. With 3 Cl and 2 NH₃, 1 of the surface's own O has changed site. That state's energy includes this, on which the methods can differ much. With 3 Cl and 2 NH₃, the Al atom has moved 3.4 Å from its site, and is already partly removed. By a learned potential, the surface with 3 Cl and 1 NH₃ on its Al atom and 3 H on its O atoms is metastable by about 0.3 eV. Its own record lists a doubt.", "r²SCAN+rVV10": -0.81, "HSE06-D3(BJ)": -0.81, "rev-vdW-DF2": -0.85, "ωB97M-V": -0.72}, {"member": "bare bixbyite In₂O₃(111)", "note": "[In with 3 Cl and 1 NH₃, 3 H] + NH₃ → [In with 3 Cl and 2 NH₃, 3 H]. With 3 Cl and 1 NH₃, 1 Cl lies under the surface, and no way there was calculated. So that state's energy isn't that of binding on top. With 3 Cl and 1 NH₃, 2 of the surface's own O have changed site. That state's energy includes this, on which the methods can differ much. With 3 Cl and 2 NH₃, the In atom has moved 4.7 Å from its site, and is already partly removed. By a learned potential, the surface with 3 Cl and 1 NH₃ on its In atom and 3 H on its O atoms is metastable by about 0.5 eV. Its own record lists a doubt.", "HSE06-D3(BJ)": -0.84, "rev-vdW-DF2": -0.8, "ωB97M-V": -0.53}, {"member": "bare bixbyite Y₂O₃(111)", "note": "[Y with 3 Cl and 1 NH₃, 3 H] + NH₃ → [Y with 3 Cl and 2 NH₃, 3 H]. With 3 Cl and 1 NH₃, 1 Cl lies under the surface, and no way there was calculated. So that state's energy isn't that of binding on top. With 3 Cl and 1 NH₃, 2 of the surface's own O have changed site. That state's energy includes this, on which the methods can differ much. With 3 Cl and 2 NH₃, 1 Cl lies under the surface, and no way there was calculated. So that state's energy isn't that of binding on top. With 3 Cl and 2 NH₃, 2 of the surface's own O have changed site. That state's energy includes this, on which the methods can differ much. By a learned potential, the surface with 3 Cl and 2 NH₃ on its Y atom and 3 H on its O atoms is metastable by about 1.9 eV.", "r²SCAN+rVV10": -0.45, "HSE06-D3(BJ)": -0.41, "rev-vdW-DF2": -0.38, "RPBE": 0.04, "ωB97M-V": -0.45}, {"member": "bare hexagonal La₂O₃(0001)", "note": "[La with 3 Cl and 1 NH₃, 3 H] + NH₃ → [La with 3 Cl and 2 NH₃, 3 H]. With 3 Cl and 2 NH₃, a ligand is mainly bonded to a neighbouring La atom. By a learned potential, the surface with 3 Cl and 2 NH₃ on its La atom and 3 H on its O atoms is metastable by about 0.8 eV.", "r²SCAN+rVV10": -0.54, "HSE06-D3(BJ)": -0.43, "rev-vdW-DF2": -0.38, "ωB97M-V": -0.54}, {"member": "bare α-Al₂O₃(0001)", "note": "[Al with 3 Cl and 1 NH₃, 3 H] + NH₃ → [Al with 3 Cl and 2 NH₃, 3 H]. With 3 Cl and 1 NH₃, the Al atom has moved 4.6 Å from its site, and is already partly removed. In r²SCAN+rVV10 the first NH₃'s uptake costs 1.04 eV. So the state with one may be a forced one, or have a lower form, which makes the second's uptake look stronger. With 3 Cl and 2 NH₃, the Al atom has moved 5.1 Å from its site, and is already partly removed. By a learned potential, the surface with 3 Cl and 1 NH₃ on its Al atom and 3 H on its O atoms is metastable by about 2.7 eV.", "r²SCAN+rVV10": -1.36, "HSE06-D3(BJ)": -1.29, "rev-vdW-DF2": -1.25, "RPBE": -0.92, "ωB97M-V": -1.3}, {"member": "bare β-Ga₂O₃(010)", "note": "[Ga with 3 Cl and 1 NH₃, 3 H] + NH₃ → [Ga with 3 Cl and 2 NH₃, 3 H]. With 3 Cl and 1 NH₃, 1 of the surface's own O has changed site. That state's energy includes this, on which the methods can differ much. With 3 Cl and 1 NH₃, the Ga atom has moved 2.5 Å from its site, and is already partly removed. With 3 Cl and 2 NH₃, 1 of the surface's own O has changed site. That state's energy includes this, on which the methods can differ much. With 3 Cl and 2 NH₃, the Ga atom has moved 2.7 Å from its site, and is already partly removed. By a learned potential, the surface with 3 Cl and 2 NH₃ on its Ga atom and 3 H on its O atoms is metastable by about 0.9 eV. The whole face can rebuild to a lower form.", "r²SCAN+rVV10": -1.06, "HSE06-D3(BJ)": -0.97, "rev-vdW-DF2": -0.91, "RPBE": -0.37, "ωB97M-V": -0.99}]}, {"quantity": "the energy for the atom to leave with its ligands, in eV", "methods_and_checks": ["A model of a step in thermal atomic layer etching. Materials and reagents are varied systematically, so this pair needn't be a known or workable etch. Each value is the energy of its equation's right side less the left, so a large positive one is a very unfavourable step. What isn't in square brackets is a gas. Each gas is the one written molecule, though some would condense or form dimers, as those of Al and Ga do strongly. Plane-wave PAW DFT, with no zero-point terms. Learned potentials proposed the structures, r²SCAN+rVV10 converged them, and any other method is a single point on those. RPBE has no dispersion term, so can put a state that dispersion binds, as it does a large adsorbed molecule, far too high. This sort of step hasn't been checked against measurements on surfaces. With two or more ligands on the atom, one search alone can miss a far lower form. "], "members": [{"member": "bare amorphous Al₂O₃", "note": "[Al with 3 Cl and 2 NH₃, 3 H] → [vacancy, 3 H] + AlCl₃(NH₃)₂. With 3 Cl and 2 NH₃, 1 of the surface's own O has changed site. That state's energy includes this, on which the methods can differ much. With 3 Cl and 2 NH₃, the Al atom has moved 3.4 Å from its site, and is already partly removed. Around the vacancy, 1 of the surface's own O has changed site. That state's energy includes this, on which the methods can differ much. Its own record lists a doubt.", "r²SCAN+rVV10": 2.49, "HSE06-D3(BJ)": 2.58, "rev-vdW-DF2": 2.35, "RPBE": 1.09, "ωB97M-V": 2.55}, {"member": "bare bixbyite In₂O₃(111)", "note": "[In with 3 Cl and 2 NH₃, 3 H] → [vacancy, 3 H] + InCl₃(NH₃)₂. With 3 Cl and 2 NH₃, the In atom has moved 4.7 Å from its site, and is already partly removed. Its own record lists a doubt.", "r²SCAN+rVV10": 3.31, "HSE06-D3(BJ)": 3.35, "rev-vdW-DF2": 2.77, "RPBE": 1.13, "ωB97M-V": 3.29}, {"member": "bare bixbyite Y₂O₃(111)", "note": "[Y with 3 Cl and 2 NH₃, 3 H] → [vacancy, 3 H] + YCl₃(NH₃)₂. With 3 Cl and 2 NH₃, 1 Cl lies under the surface, and no way there was calculated. So that state's energy isn't that of binding on top. With 3 Cl and 2 NH₃, 2 of the surface's own O have changed site. That state's energy includes this, on which the methods can differ much. By a learned potential, the surface with 3 Cl and 2 NH₃ on its Y atom and 3 H on its O atoms is metastable by about 1.9 eV.", "r²SCAN+rVV10": 5.84, "HSE06-D3(BJ)": 5.91, "rev-vdW-DF2": 5.2, "RPBE": 2.98, "ωB97M-V": 6.22}, {"member": "bare hexagonal La₂O₃(0001)", "note": "[La with 3 Cl and 2 NH₃, 3 H] → [vacancy, 3 H] + LaCl₃(NH₃)₂. With 3 Cl and 2 NH₃, a ligand is mainly bonded to a neighbouring La atom. By a learned potential, the surface with 3 Cl and 2 NH₃ on its La atom and 3 H on its O atoms is metastable by about 0.8 eV.", "r²SCAN+rVV10": 4.28, "HSE06-D3(BJ)": 4.53, "rev-vdW-DF2": 3.54, "ωB97M-V": 4.31}, {"member": "bare α-Al₂O₃(0001)", "note": "[Al with 3 Cl and 2 NH₃, 3 H] → [vacancy, 3 H] + AlCl₃(NH₃)₂. With 3 Cl and 2 NH₃, the Al atom has moved 5.1 Å from its site, and is already partly removed. By a learned potential, the surface with 3 Cl and 2 NH₃ on its Al atom and 3 H on its O atoms is metastable by about 2.5 eV.", "r²SCAN+rVV10": 3.26, "HSE06-D3(BJ)": 3.47, "rev-vdW-DF2": 3.02, "RPBE": 1.72, "ωB97M-V": 3.2}, {"member": "bare β-Ga₂O₃(010)", "note": "[Ga with 3 Cl and 2 NH₃, 3 H] → [vacancy, 3 H] + GaCl₃(NH₃)₂. With 3 Cl and 2 NH₃, 1 of the surface's own O has changed site. That state's energy includes this, on which the methods can differ much. With 3 Cl and 2 NH₃, the Ga atom has moved 2.7 Å from its site, and is already partly removed. Around the vacancy, 1 of the surface's own O has changed site. That state's energy includes this, on which the methods can differ much. By a learned potential, the surface with 3 Cl and 2 NH₃ on its Ga atom and 3 H on its O atoms is metastable by about 0.9 eV. The whole face can rebuild to a lower form.", "r²SCAN+rVV10": 3.46, "HSE06-D3(BJ)": 3.51, "rev-vdW-DF2": 2.97, "RPBE": 1.24, "ωB97M-V": 3.37}]}, {"quantity": "the energy of the whole removal from this site, in eV", "methods_and_checks": ["A model of a step in thermal atomic layer etching. Materials and reagents are varied systematically, so this pair needn't be a known or workable etch. Each value is the energy of its equation's right side less the left, so a large positive one is a very unfavourable step. What isn't in square brackets is a gas. Each gas is the one written molecule, though some would condense or form dimers, as those of Al and Ga do strongly. Plane-wave PAW DFT, with no zero-point terms. Learned potentials proposed the structures, r²SCAN+rVV10 converged them, and any other method is a single point on those. RPBE has no dispersion term, so can put a state that dispersion binds, as it does a large adsorbed molecule, far too high. This sort of step hasn't been checked against measurements on surfaces. With two or more ligands on the atom, one search alone can miss a far lower form. "], "members": [{"member": "bare amorphous Al₂O₃", "note": "[surface] + 3 HCl + 2 NH₃ → [vacancy, 3 H] + AlCl₃(NH₃)₂. Around the vacancy, 1 of the surface's own O has changed site. That state's energy includes this, on which the methods can differ much. Its own record lists a doubt.", "r²SCAN+rVV10": -4.81, "HSE06-D3(BJ)": -4.66, "rev-vdW-DF2": -4.35, "RPBE": -3.74, "ωB97M-V": -4.59}, {"member": "bare bixbyite In₂O₃(111)", "note": "[surface] + 3 HCl + 2 NH₃ → [vacancy, 3 H] + InCl₃(NH₃)₂. Its own record lists a doubt.", "r²SCAN+rVV10": -3.65, "HSE06-D3(BJ)": -3.65, "rev-vdW-DF2": -3.31, "RPBE": -3.1, "ωB97M-V": -3.59}, {"member": "bare bixbyite Y₂O₃(111)", "note": "[surface] + 3 HCl + 2 NH₃ → [vacancy, 3 H] + YCl₃(NH₃)₂.", "r²SCAN+rVV10": -2.97, "HSE06-D3(BJ)": -2.9, "rev-vdW-DF2": -2.68, "RPBE": -2.82, "ωB97M-V": -2.84}, {"member": "bare hexagonal La₂O₃(0001)", "note": "[surface] + 3 HCl + 2 NH₃ → [vacancy, 3 H] + LaCl₃(NH₃)₂.", "r²SCAN+rVV10": -3.31, "HSE06-D3(BJ)": -3.27, "rev-vdW-DF2": -3.03, "RPBE": -3.44, "ωB97M-V": -3.27}, {"member": "bare α-Al₂O₃(0001)", "note": "[surface] + 3 HCl + 2 NH₃ → [vacancy, 3 H] + AlCl₃(NH₃)₂.", "r²SCAN+rVV10": -4.09, "HSE06-D3(BJ)": -3.85, "rev-vdW-DF2": -3.66, "RPBE": -3.18, "ωB97M-V": -3.87}, {"member": "bare β-Ga₂O₃(010)", "note": "[surface] + 3 HCl + 2 NH₃ → [vacancy, 3 H] + GaCl₃(NH₃)₂. Around the vacancy, 1 of the surface's own O has changed site. That state's energy includes this, on which the methods can differ much. The whole face can rebuild to a lower form.", "r²SCAN+rVV10": -6.13, "HSE06-D3(BJ)": -6.07, "rev-vdW-DF2": -5.64, "RPBE": -5.34, "ωB97M-V": -6.0}], "agreement": {"margin": 0.03, "all methods but RPBE": {"on_each_member's_sign": {"agree": 6, "disagree": 0}, "on_each_pair's_order": {"agree": 15, "disagree": 0}}, "all methods": {"on_each_member's_sign": {"agree": 6, "disagree": 0}, "on_each_pair's_order": {"agree": 13, "disagree": 2}}, "HSE06-D3(BJ) against r²SCAN+rVV10": {"on_each_member's_sign": {"agree": 6, "disagree": 0}, "on_each_pair's_order": {"agree": 15, "disagree": 0}, "mean_difference": 0.0933, "mean_absolute_difference_as_percent_of_the_mean_size": 2.2, "mean_absolute_difference_in_changes_between_members_as_percent_of_their_mean_size": 7.4}, "rev-vdW-DF2 against r²SCAN+rVV10": {"on_each_member's_sign": {"agree": 6, "disagree": 0}, "on_each_pair's_order": {"agree": 15, "disagree": 0}, "mean_difference": 0.382, "mean_absolute_difference_as_percent_of_the_mean_size": 9.2, "mean_absolute_difference_in_changes_between_members_as_percent_of_their_mean_size": 8.0}, "ωB97M-V against r²SCAN+rVV10": {"on_each_member's_sign": {"agree": 6, "disagree": 0}, "on_each_pair's_order": {"agree": 15, "disagree": 0}, "mean_difference": 0.133, "mean_absolute_difference_as_percent_of_the_mean_size": 3.2, "mean_absolute_difference_in_changes_between_members_as_percent_of_their_mean_size": 6.7}, "RPBE against r²SCAN+rVV10": {"on_each_member's_sign": {"agree": 6, "disagree": 0}, "on_each_pair's_order": {"agree": 13, "disagree": 2}, "mean_difference": 0.557, "mean_absolute_difference_as_percent_of_the_mean_size": 14.4, "mean_absolute_difference_in_changes_between_members_as_percent_of_their_mean_size": 41.1}}}, {"quantity": "the energy of the whole removal from the bulk crystal, in eV", "methods_and_checks": ["A model of a step in thermal atomic layer etching. Materials and reagents are varied systematically, so this pair needn't be a known or workable etch. Each value is the energy of its equation's right side less the left, so a large positive one is a very unfavourable step. What isn't in square brackets is a gas. Each gas is the one written molecule, though some would condense or form dimers, as those of Al and Ga do strongly. Plane-wave PAW DFT, with no zero-point terms. Learned potentials proposed the structures, r²SCAN+rVV10 converged them, and any other method is a single point on those. RPBE has no dispersion term, so can put a state that dispersion binds, as it does a large adsorbed molecule, far too high. This sort of step hasn't been checked against measurements on surfaces. With two or more ligands on the atom, one search alone can miss a far lower form. "], "members": [{"member": "bare bixbyite In₂O₃(111)", "note": "[In's share of the crystal] + 3 HCl + 2 NH₃ → InCl₃(NH₃)₂ + 1.5 H₂O. It doesn't depend on the face. Its own record lists a doubt.", "r²SCAN+rVV10": -2.41, "HSE06-D3(BJ)": -2.51, "rev-vdW-DF2": -2.39, "RPBE": -2.78, "ωB97M-V": -2.41}, {"member": "bare bixbyite Y₂O₃(111)", "note": "[Y's share of the crystal] + 3 HCl + 2 NH₃ → YCl₃(NH₃)₂ + 1.5 H₂O. It doesn't depend on the face.", "r²SCAN+rVV10": -1.56, "HSE06-D3(BJ)": -1.5, "rev-vdW-DF2": -1.43, "RPBE": -1.94, "ωB97M-V": -1.46}, {"member": "bare hexagonal La₂O₃(0001)", "note": "[La's share of the crystal] + 3 HCl + 2 NH₃ → LaCl₃(NH₃)₂ + 1.5 H₂O. It doesn't depend on the face.", "r²SCAN+rVV10": -1.78, "HSE06-D3(BJ)": -1.7, "rev-vdW-DF2": -1.64, "RPBE": -2.34, "ωB97M-V": -1.7}, {"member": "bare α-Al₂O₃(0001)", "note": "[Al's share of the crystal] + 3 HCl + 2 NH₃ → AlCl₃(NH₃)₂ + 1.5 H₂O. It doesn't depend on the face.", "r²SCAN+rVV10": -1.17, "HSE06-D3(BJ)": -1.08, "rev-vdW-DF2": -1.09, "RPBE": -1.48, "ωB97M-V": -1.03}, {"member": "bare β-Ga₂O₃(010)", "note": "[Ga's share of the crystal] + 3 HCl + 2 NH₃ → GaCl₃(NH₃)₂ + 1.5 H₂O. It doesn't depend on the face.", "r²SCAN+rVV10": -2.15, "HSE06-D3(BJ)": -2.2, "rev-vdW-DF2": -2.11, "RPBE": -2.42, "ωB97M-V": -2.06}], "agreement": {"margin": 0.03, "all methods but RPBE": {"on_each_member's_sign": {"agree": 5, "disagree": 0}, "on_each_pair's_order": {"agree": 10, "disagree": 0}}, "all methods": {"on_each_member's_sign": {"agree": 5, "disagree": 0}, "on_each_pair's_order": {"agree": 10, "disagree": 0}}, "HSE06-D3(BJ) against r²SCAN+rVV10": {"on_each_member's_sign": {"agree": 5, "disagree": 0}, "on_each_pair's_order": {"agree": 10, "disagree": 0}, "mean_difference": 0.016, "mean_absolute_difference_as_percent_of_the_mean_size": 4.2, "mean_absolute_difference_in_changes_between_members_as_percent_of_their_mean_size": 16.6}, "rev-vdW-DF2 against r²SCAN+rVV10": {"on_each_member's_sign": {"agree": 5, "disagree": 0}, "on_each_pair's_order": {"agree": 10, "disagree": 0}, "mean_difference": 0.082, "mean_absolute_difference_as_percent_of_the_mean_size": 4.5, "mean_absolute_difference_in_changes_between_members_as_percent_of_their_mean_size": 10.7}, "ωB97M-V against r²SCAN+rVV10": {"on_each_member's_sign": {"agree": 5, "disagree": 0}, "on_each_pair's_order": {"agree": 10, "disagree": 0}, "mean_difference": 0.082, "mean_absolute_difference_as_percent_of_the_mean_size": 4.5, "mean_absolute_difference_in_changes_between_members_as_percent_of_their_mean_size": 9.8}, "RPBE against r²SCAN+rVV10": {"on_each_member's_sign": {"agree": 5, "disagree": 0}, "on_each_pair's_order": {"agree": 10, "disagree": 0}, "mean_difference": -0.378, "mean_absolute_difference_as_percent_of_the_mean_size": 20.8, "mean_absolute_difference_in_changes_between_members_as_percent_of_their_mean_size": 21.2}}}]}